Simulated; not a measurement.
{"series": "Paramagnetic pairs with S on a site of Si in silicon, at the charge 0", "what_changes": "its partner (a small v is a vacancy)", "about": "These values are gathered from the members' own records, and the series may have further members that aren't given here. A pair of members is compared in the methods that have both. The methods disagree on it if two put it in opposite orders, each by more than any stated margin, and it's otherwise too close to tell if one is within that margin. Signs are counted likewise. A percentage is null where the mean size is within the margin. Agreement between methods doesn't show that they're right.", "quantities": [{"quantity": "the principal hyperfine coupling of ²⁹Si, for the shell and along the axis where it's largest in HSE06, in MHz", "methods_and_checks": ["These are calculated by DFT in VASP, in HSE06, a dielectric-dependent PBE0, r²SCAN and PBEsol, all at HSE06's static structure, with no spin–orbit coupling. Even in the hybrids, a small isotropic part can be off by tens of per cent or more for that reason, as each record's tests on radicals show. Each cell has one k-point. For the same spin density a coupling goes as 1/S. Against measured couplings, HSE06's median error in size was 7% for nuclei other than transition-metal guests' own, which passed our check, and 39% for those, which missed it: d³ and d⁵ ions were too small, and the d⁷ and d⁸ ions of Co, Ni and Cu too large."], "members": [{"member": "Al_Si, S = 1/2", "note": "In PBEsol this coupling differs between the one k-point and a mesh by 12% of the larger.", "HSE06": -230.0, "DD-PBE0": -181.0, "r²SCAN": -248.0, "PBEsol": -134.0}, {"member": "As_Si, S = 1/2", "note": "its spin is spread widely. In PBEsol this coupling differs between the one k-point and a mesh by 19% of the larger.", "HSE06": -48.8}, {"member": "Au_Si, S = 1/2", "note": "its one k-point may be rough; its own record has a further note. The energy changes little in HSE06 as the spin is shared otherwise among its atoms, so a real centre may share it otherwise, or show an average. In PBEsol this coupling differs between the one k-point and a mesh by 20% of the larger.", "HSE06": -240.0, "DD-PBE0": -210.0, "r²SCAN": -230.0, "PBEsol": -146.0}, {"member": "B_Si, S = 1/2", "note": "its spin is spread widely", "HSE06": -39.4, "DD-PBE0": -33.3, "r²SCAN": -37.1, "PBEsol": -25.8}, {"member": "Bi_Si, S = 1/2", "note": "its one k-point may be rough; its spin is spread widely. In PBEsol this coupling differs between the one k-point and a mesh by 21% of the larger.", "HSE06": -45.5, "DD-PBE0": -39.7, "r²SCAN": -53.1, "PBEsol": -30.8}, {"member": "Cl_i, S = 1/2", "note": "In PBEsol this coupling differs between the one k-point and a mesh by 14% of the larger.", "HSE06": -194.0, "DD-PBE0": -159.0, "r²SCAN": -230.0, "PBEsol": -126.0}, {"member": "F_i, S = 1/2", "note": "its one k-point may be rough; its spin is spread widely. In PBEsol this coupling differs between the one k-point and a mesh by 21% of the larger.", "HSE06": -23.1, "DD-PBE0": -22.1, "r²SCAN": -21.5, "PBEsol": -21.9}, {"member": "Ga_Si, S = 1/2", "note": "its spin is spread widely. In PBEsol this coupling differs between the one k-point and a mesh by 17% of the larger.", "HSE06": -53.9, "DD-PBE0": -48.3, "r²SCAN": -62.7, "PBEsol": -39.2}, {"member": "H_i, S = 1/2", "note": "its spin is spread widely. In PBEsol this coupling differs between the one k-point and a mesh by 13% of the larger.", "HSE06": -49.0}, {"member": "In_Si, S = 1/2", "note": "its spin is spread widely. In PBEsol this coupling differs between the one k-point and a mesh by 15% of the larger.", "HSE06": -62.1, "DD-PBE0": -55.2, "r²SCAN": -71.7}, {"member": "N_Si, S = 1/2", "note": "its one k-point may be rough; its spin is spread widely. In PBEsol this coupling differs between the one k-point and a mesh by 26% of the larger.", "HSE06": -28.6}, {"member": "N_i, S = 1/2", "note": "its spin is spread widely", "HSE06": -58.3}, {"member": "Pt_Si, S = 1", "note": "another state is close; its one k-point may be rough; the PAW file's error in its metal's a is large. In PBEsol this coupling differs between the one k-point and a mesh by 50% of the larger.", "HSE06": -85.6, "DD-PBE0": -71.5, "r²SCAN": -76.9}, {"member": "Sb_Si, S = 1/2", "note": "its spin is spread widely. In PBEsol this coupling differs between the one k-point and a mesh by 19% of the larger.", "HSE06": -45.4}]}]}